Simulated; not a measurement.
{"formula": "SrB2O4", "space_group": "P2_1/c", "property": "phonon spectrum", "method": {"name": "harmonic phonons by finite displacements in r²SCAN", "program": "The DFT code for the forces and phonopy 4.13 for the interpolation, with our own scripts for the force constants and sums", "known_error": "In our tests of r²SCAN on insulators without moments, the highest optical frequency at Γ, without any longitudinal shift, was typically 1.3% from the measured one (91 crystals) and the entropy at 298 K 1.2% (62), with nine in ten within about 6 and 4%, but one soft polar mode was 30% too low."}, "notes": ["The force constants are from frozen waves at 8 distinct wavevectors, on a superlattice that is at least 9 Å across.", "The LO–TO splitting is from Born charges and ε∞ found by perturbation theory with r²SCAN.", "The optical frequencies at Γ are without the shift of the longitudinal modes.", "On a superlattice under 10 Å across the displacements may be off by 5% or more, since it has few of the long waves on which they rest.", "The sums over the modes are given whether or not the crystal survives to each temperature, and leave out anharmonicity and thermal expansion.", "An instability between the calculated wavevectors could be missed, as could a weak one to a uniform strain.", "The Debye temperature is that of a Debye spectrum with the same mean frequency, and can lie far from the usual one, which rests on the sound waves.", "The dispersion's lines are in the reciprocal axes of the conventional cell, and run from Γ up to the wave that doubles the primitive cell. A point with * is interpolated, which is least sure for the lowest branches, and can make a real mode imaginary. At ζ = 0 the longitudinal modes have their shift for that direction. On a superlattice under 10 Å across, a low mode with * can be off by half or more, as one was in our test of HfVGe.", "Wavevectors q are in the reciprocal axes of the conventional cell.", "The remaining notes are on the crystal's structure and ground state.", "The gap in r²SCAN is typically 20 to 30% too narrow, by our tests."], "structure": {"cell": {"a": 5.369, "b": 11.353, "c": 4.893, "beta": 108.97}, "sites": [["Sr", "4e", 0.1872, 0.1037, 0.3277], ["B", "4e", 0.2711, 0.7289, 0.8001], ["B", "4e", 0.4623, 0.5846, 0.5508], ["O", "4e", 0.1106, 0.7377, 0.9951], ["O", "4e", 0.2908, 0.0108, 0.8607], ["O", "4e", 0.3668, 0.6084, 0.7917], ["O", "4e", 0.4983, 0.69, 0.4071]], "relaxed_in": "r²SCAN", "starting_structure": "a guess, made by putting other elements into another crystal's structure, and relaxing or resizing it with learned potentials"}, "values": {"has_imaginary_modes": false, "highest_frequency_cm-1": 1221, "optical_frequencies_at_gamma_cm-1": [88, 92, 108, 116, 121, 131, 141, 144, 164, 174, 175, 183, 197, 211, 232, 233, 233, 272, 278, 284, 310, 342, 368, 388, 394, 396, 399, 423, 449, 451, 466, 473, 486, 496, 506, 519, 525, 556, 580, 583, 590, 590, 614, 626, 644, 651, 673, 704, 711, 725, 742, 750, 754, 777, 779, 782, 796, 820, 836, 837, 851, 870, 873, 891, 917, 923, 964, 978, 1002, 1009, 1022, 1046, 1047, 1077, 1082, 1084, 1112, 1125, 1158, 1178, 1199], "highest_longitudinal_frequency_at_gamma_cm-1": 1221, "frequencies_at_zone_boundary_cm-1": {"q = (0, 1/2, 0)": [51, 51, 71, 71, 99, 99, 116, 116, 138, 138, 152, 152, 180, 180, 198, 198, 210, 210, 241, 241, 265, 265, 305, 305, 359, 359, 392, 392, 403, 403, 441, 441, 446, 446, 467, 467, 500, 500, 539, 539, 573, 573, 588, 588, 594, 594, 638, 638, 670, 670, 688, 688, 748, 748, 764, 764, 780, 780, 790, 790, 837, 837, 845, 845, 875, 875, 920, 920, 962, 962, 999, 999, 1033, 1033, 1048, 1048, 1080, 1080, 1096, 1096, 1171, 1171, 1202, 1202], "q = (1/2, 0, 0)": [78, 86, 90, 97, 116, 120, 124, 125, 132, 134, 140, 154, 158, 169, 202, 207, 210, 224, 239, 244, 273, 282, 296, 305, 346, 373, 392, 393, 394, 397, 432, 446, 450, 466, 477, 490, 492, 510, 516, 526, 559, 581, 583, 588, 589, 616, 625, 645, 649, 674, 706, 711, 727, 739, 746, 755, 777, 780, 783, 784, 817, 821, 834, 837, 867, 870, 889, 920, 925, 945, 989, 1004, 1022, 1040, 1042, 1055, 1081, 1105, 1117, 1133, 1137, 1152, 1174, 1190], "q = (1/2, 1/2, 0)": [83, 83, 97, 97, 108, 108, 128, 128, 129, 129, 163, 163, 185, 185, 185, 185, 211, 211, 232, 232, 271, 271, 310, 310, 361, 361, 397, 397, 401, 401, 437, 437, 449, 449, 467, 467, 504, 504, 541, 541, 568, 568, 590, 590, 594, 594, 638, 638, 670, 670, 688, 688, 745, 745, 762, 762, 764, 764, 781, 781, 824, 824, 835, 835, 871, 871, 922, 922, 924, 924, 998, 998, 1023, 1023, 1052, 1052, 1090, 1090, 1112, 1112, 1157, 1157, 1183, 1183], "q = (0, 1/2, 1/2)": [89, 89, 108, 108, 122, 122, 128, 128, 147, 147, 162, 162, 181, 181, 224, 224, 225, 225, 258, 258, 263, 263, 326, 326, 357, 357, 375, 375, 391, 391, 419, 419, 436, 436, 499, 499, 525, 525, 546, 546, 573, 573, 597, 597, 618, 618, 649, 649, 675, 675, 684, 684, 745, 745, 746, 746, 761, 761, 773, 773, 810, 810, 874, 874, 882, 882, 901, 901, 965, 965, 981, 981, 1016, 1016, 1067, 1067, 1078, 1078, 1088, 1088, 1168, 1168, 1179, 1179], "q = (0, 0, 1/2)": [90, 90, 112, 112, 122, 122, 135, 135, 144, 144, 161, 161, 189, 189, 215, 215, 224, 224, 250, 250, 264, 264, 330, 330, 352, 352, 380, 380, 390, 390, 415, 415, 453, 453, 483, 483, 527, 527, 547, 547, 581, 581, 600, 600, 620, 620, 636, 636, 665, 665, 697, 697, 740, 740, 753, 753, 765, 765, 768, 768, 812, 812, 874, 874, 881, 881, 898, 898, 960, 960, 988, 988, 1013, 1013, 1068, 1068, 1075, 1075, 1099, 1099, 1151, 1151, 1189, 1189], "q = (1/2, 0, 1/2)": [100, 100, 108, 108, 121, 121, 132, 132, 156, 156, 168, 168, 191, 191, 218, 218, 223, 223, 252, 252, 269, 269, 328, 328, 353, 353, 378, 378, 387, 387, 415, 415, 449, 449, 481, 481, 528, 528, 548, 548, 577, 577, 603, 603, 620, 620, 633, 633, 664, 664, 690, 690, 738, 738, 751, 751, 758, 758, 773, 773, 810, 810, 874, 874, 876, 876, 899, 899, 954, 954, 978, 978, 1004, 1004, 1073, 1073, 1076, 1076, 1132, 1132, 1141, 1141, 1182, 1182], "q = (1/2, 1/2, 1/2)": [104, 104, 105, 105, 121, 121, 129, 129, 155, 155, 169, 169, 176, 176, 229, 229, 230, 230, 257, 257, 263, 263, 328, 328, 353, 353, 377, 377, 393, 393, 416, 416, 432, 432, 497, 497, 524, 524, 548, 548, 568, 568, 598, 598, 618, 618, 647, 647, 675, 675, 676, 676, 741, 741, 747, 747, 757, 757, 775, 775, 808, 808, 874, 874, 877, 877, 900, 900, 959, 959, 971, 971, 1010, 1010, 1061, 1061, 1098, 1098, 1103, 1103, 1167, 1167, 1173, 1173]}, "dispersion_cm-1": {"(ζ, 0, 0)": {"ζ = 0": [0, 0, 0, 88, 92, 108, 116, 121, 136, 141, 144, 164, 174, 175, 183, 197, 223, 232, 233, 272, 278, 284, 300, 310, 344, 368, 388, 394, 396, 399, 424, 449, 451, 466, 473, 486, 496, 506, 519, 526, 556, 580, 583, 590, 591, 614, 626, 644, 651, 673, 704, 711, 725, 742, 750, 754, 777, 780, 782, 796, 820, 836, 837, 855, 870, 873, 891, 917, 925, 972, 978, 1002, 1009, 1032, 1046, 1047, 1077, 1084, 1112, 1125, 1158, 1178, 1197, 1199], "ζ = 1/4*": [54, 59, 82, 89, 102, 111, 117, 123, 134, 139, 142, 157, 167, 168, 188, 199, 221, 231, 233, 272, 274, 280, 295, 307, 344, 373, 389, 394, 395, 395, 428, 448, 450, 466, 475, 489, 494, 509, 518, 526, 557, 581, 583, 589, 590, 615, 625, 644, 650, 673, 705, 711, 726, 741, 748, 754, 777, 780, 783, 789, 820, 830, 835, 841, 869, 870, 890, 919, 925, 954, 985, 1002, 1014, 1036, 1044, 1052, 1083, 1093, 1114, 1126, 1158, 1169, 1175, 1193], "ζ = 1/2": [78, 86, 90, 97, 116, 120, 124, 125, 132, 134, 140, 154, 158, 169, 202, 207, 210, 224, 239, 244, 273, 282, 296, 305, 346, 373, 392, 393, 394, 397, 432, 446, 450, 466, 477, 490, 492, 510, 516, 526, 559, 581, 583, 588, 589, 616, 625, 645, 649, 674, 706, 711, 727, 739, 746, 755, 777, 780, 783, 784, 817, 821, 834, 837, 867, 870, 889, 920, 925, 945, 989, 1004, 1022, 1040, 1042, 1055, 1081, 1105, 1117, 1133, 1137, 1152, 1174, 1190]}, "(0, ζ, 0)": {"ζ = 0": [0, 0, 0, 88, 101, 108, 116, 121, 131, 141, 144, 164, 175, 183, 197, 211, 213, 232, 233, 233, 272, 278, 284, 310, 342, 368, 388, 394, 396, 399, 423, 449, 451, 466, 474, 486, 497, 506, 519, 525, 556, 580, 583, 590, 590, 614, 626, 644, 651, 674, 704, 725, 726, 742, 754, 777, 777, 779, 782, 796, 836, 837, 842, 851, 873, 873, 917, 923, 963, 964, 994, 1009, 1023, 1041, 1046, 1047, 1077, 1082, 1084, 1112, 1158, 1178, 1199, 1206], "ζ = 1/4*": [26, 38, 56, 74, 101, 107, 109, 128, 130, 143, 144, 162, 176, 183, 196, 206, 209, 222, 238, 238, 262, 282, 294, 300, 359, 368, 378, 388, 399, 405, 434, 447, 448, 461, 466, 474, 496, 504, 530, 543, 551, 583, 584, 590, 590, 611, 622, 649, 655, 674, 697, 701, 743, 745, 757, 771, 779, 780, 785, 794, 836, 837, 843, 849, 874, 874, 918, 922, 962, 963, 995, 1005, 1026, 1038, 1047, 1048, 1078, 1082, 1087, 1106, 1163, 1176, 1200, 1205], "ζ = 1/2": [51, 51, 71, 71, 99, 99, 116, 116, 138, 138, 152, 152, 180, 180, 198, 198, 210, 210, 241, 241, 265, 265, 305, 305, 359, 359, 392, 392, 403, 403, 441, 441, 446, 446, 467, 467, 500, 500, 539, 539, 573, 573, 588, 588, 594, 594, 638, 638, 670, 670, 688, 688, 748, 748, 764, 764, 780, 780, 790, 790, 837, 837, 845, 845, 875, 875, 920, 920, 962, 962, 999, 999, 1033, 1033, 1048, 1048, 1080, 1080, 1096, 1096, 1171, 1171, 1202, 1202]}, "(0, 0, ζ)": {"ζ = 0": [0, 0, 0, 88, 92, 108, 116, 121, 133, 141, 144, 164, 174, 183, 197, 206, 218, 232, 233, 247, 272, 278, 284, 310, 342, 368, 388, 394, 396, 400, 423, 449, 451, 466, 473, 486, 496, 506, 519, 526, 556, 580, 583, 590, 591, 614, 627, 644, 651, 673, 704, 711, 725, 742, 750, 754, 777, 782, 796, 820, 836, 837, 850, 854, 870, 873, 891, 917, 948, 978, 1002, 1009, 1014, 1046, 1047, 1075, 1077, 1084, 1086, 1112, 1125, 1178, 1186, 1199], "ζ = 1/4*": [65, 80, 82, 97, 104, 111, 123, 131, 143, 145, 151, 163, 185, 196, 200, 218, 229, 231, 242, 250, 266, 270, 294, 329, 342, 353, 364, 381, 398, 398, 414, 449, 452, 473, 474, 494, 507, 515, 530, 544, 561, 574, 580, 587, 609, 613, 622, 646, 662, 666, 711, 716, 731, 742, 744, 758, 775, 779, 789, 790, 816, 827, 855, 865, 869, 883, 894, 911, 959, 970, 975, 997, 1011, 1043, 1064, 1070, 1070, 1085, 1098, 1110, 1126, 1165, 1189, 1190], "ζ = 1/2": [90, 90, 112, 112, 122, 122, 135, 135, 144, 144, 161, 161, 189, 189, 215, 215, 224, 224, 250, 250, 264, 264, 330, 330, 352, 352, 380, 380, 390, 390, 415, 415, 453, 453, 483, 483, 527, 527, 547, 547, 581, 581, 600, 600, 620, 620, 636, 636, 665, 665, 697, 697, 740, 740, 753, 753, 765, 765, 768, 768, 812, 812, 874, 874, 881, 881, 898, 898, 960, 960, 988, 988, 1013, 1013, 1068, 1068, 1075, 1075, 1099, 1099, 1151, 1151, 1189, 1189]}}, "density_of_states": {"bin_width_cm-1": 100, "percent_of_modes": [4, 13, 9, 9, 8, 10, 8, 10, 8, 7, 7, 7, 0]}, "mean_frequency_cm-1": 584, "mean_frequency_by_element_cm-1": {"Sr": 142, "B": 844, "O": 565}, "debye_temperature_of_the_mean_frequency_K": 1121, "widest_gap_cm-1": 0, "zero_point_energy_meV_per_atom": 108.6, "vibrational_free_energy_meV_per_atom": {"50 K": 109, "100 K": 108, "200 K": 102, "298 K": 92, "600 K": 33, "1000 K": -94}, "vibrational_entropy_J_per_K_mol_atoms": {"50 K": 0.7, "100 K": 2.8, "200 K": 7.7, "298 K": 12.4, "600 K": 24.6, "1000 K": 35.9}, "isochoric_heat_capacity_J_per_K_mol_atoms": {"50 K": 1.7, "100 K": 4.7, "200 K": 9.8, "298 K": 13.9, "600 K": 20.6, "1000 K": 23.2}, "isochoric_specific_heat_at_298_K_J_per_g_K": 0.563, "mean_on_site_force_constant_N_per_m": {"Sr": 126, "B": 505, "O": 364}, "rms_displacement_along_one_axis_at_298_K_Å": {"Sr": 0.078, "B": 0.066, "O": 0.071}, "rms_displacement_along_one_axis_at_0_K_Å": {"Sr": 0.039, "B": 0.05, "O": 0.051}, "rms_displacement_by_axis_at_298_K_Å": {"Sr": {"a": 0.074, "b": 0.081, "c": 0.076}, "B": {"a": 0.07, "b": 0.063, "c": 0.063}, "O": {"a": 0.074, "b": 0.069, "c": 0.068}}}, "ground_state": {"method": "r²SCAN", "program": "dft", "energy_above_hull_meV_per_atom": 0, "magnetic_order": "none"}, "notes_on_the_results": {"notes": ["The zone's boundary is listed only where a wave doubles the cell. The softest mode there has 53% of its kinetic energy on Sr, 35% on O and 11% on B.", "The spectrum has no gap wider than 6 cm⁻¹."]}, "run_times": {"this_property": ["r²SCAN single point (28 atoms, 48 k-points): 19 s on 4 vCPUs (AMD EPYC).", "r²SCAN single point, 189 runs: from 6 s (28 atoms, 48 k-points) to 31 s (56 atoms, 24 k-points) on 16 vCPUs, summing to 52 min.", "r²SCAN DFPT permittivity and Born charges with their ground state (28 atoms, 40 k-points, further k-points of its own for the field's response): 10 s on 16 vCPUs (AMD EPYC).", "phonopy, phonon spectrum and thermal properties from given force constants (28 atoms): 20 s on 4 vCPUs (Intel Xeon).", "phonopy, phonon density of states from given force constants (28 atoms): 6 s on 4 vCPUs (Intel Xeon).", "phonopy, phonon dispersion from given force constants (28 atoms): 2 s on 4 vCPUs (Intel Xeon).", "Together these used 14 vCPU-hours."]}}